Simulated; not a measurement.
{"formula": "Ag3O2(CO3)2", "space_group": "P2_1/c", "property": "effective masses", "method": {"name": "r²SCAN without spin–orbit coupling or phonons, as the bare bands' conductivity masses, averaged over each edge's carriers at 300 K", "program": "The DFT code and BoltzTraP2 26.3.1", "known_error": "We have no test on magnets or on bands as narrow as its electrons', whose masses depend strongly on the functional, and whose real carriers often hop as small polarons."}, "notes": ["A carrier's mass is the harmonic mean over directions.", "The distance to the next band is the least at one k-point, among the states within 0.1 eV of the edge.", "The moments are held in their order, which a real crystal may have lost at 300 K. Another order, even of nearly the same energy, can halve or double a heavy mass.", "The remaining notes are on the crystal's structure and ground state.", "r²SCAN can choose the wrong magnetic order, or give one to a crystal that really has none."], "caution": "Some of these results are doubtful; see the notes after them.", "values": {"electron_mass_mₑ": 5.3, "electron_masses_by_direction_mₑ": {"along b": 2.2, "at 9° from the normal to the bc plane": 14, "at 9° from c": 30}, "electron_density_of_states_mass_mₑ": 7.9, "effective_density_of_conduction_states_at_300_K_per_cm3": 5.5e+20, "distance_to_the_next_conduction_band_of_its_spin_eV": 0.0, "hole_mass_mₑ": 2.9, "hole_masses_by_direction_mₑ": {"along b": 1.5, "at 17° from [101]": 3.2, "at 24° from [10−1]": 17}, "hole_density_of_states_mass_mₑ": 3.0, "effective_density_of_valence_states_at_300_K_per_cm3": 1.3e+20, "distance_to_the_next_valence_band_of_its_spin_eV": 0.0}, "structure": {"cell": {"a": 5.149, "b": 5.999, "c": 11.204, "beta": 91.95}, "sites": [["Ag", "2a", 0, 0, 0], ["Ag", "4e", 0.2441, 0.0081, 0.5908], ["C", "4e", 0.3274, 0.6842, 0.3202], ["O", "4e", 0.0711, 0.1845, 0.4553], ["O", "4e", 0.1099, 0.5799, 0.3321], ["O", "4e", 0.4155, 0.7062, 0.2161], ["O", "4e", 0.4494, 0.7378, 0.9124]], "relaxed_in": "r²SCAN", "starting_structure": "a guess, made by putting other elements into another crystal's structure, and relaxing or resizing it with learned potentials"}, "ground_state": {"method": "r²SCAN", "program": "dft", "energy_above_hull_meV_per_atom": 55, "magnetic_order": "antiferromagnetic"}, "notes_on_the_results": {"notes": ["Two bands of one spin meet at the conduction bottom.", "The gap of these bands, 0.18 eV, is well under HSE06's, 0.93, so their edges may be other states than the real ones, or have other shapes.", "The magnetic cell is twice as large as the crystal's primitive cell. That folds the bands, so the next band can be the same one, brought from another wavevector.", "The remaining notes are on the crystal's structure and ground state.", "In r²SCAN, a gap as narrow as this crystal's is often half the real one, or less."]}, "run_times": {"this_property": ["r²SCAN single point with band energies, 7 runs (52 atoms, 144 k-points, spin-polarised): from 73 s (bands at 30 k-points) to 4.0 min (bands at 160 k-points) on 16 vCPUs (AMD EPYC), summing to 21 min.", "BoltzTraP2, band interpolation and Boltzmann transport (52 atoms, 12 bands, 379 irreducible k-points): 4 s on 4 vCPUs (AMD EPYC).", "Together these used 5.7 vCPU-hours."]}}